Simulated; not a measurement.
{"material": "amorphous Si₄₉Mg₄₃Ti₈ oxynitride with 23% N", "family": "silicate, aluminate and oxynitride glasses", "design": {"Al": 0, "Mg": 43, "Sr": 0, "La": 0, "Y": 0, "Sc": 0, "Ta": 0, "Ti": 8, "nitrogen": 23}, "nominal_atomic_percent": {"Si": 20.35, "Mg": 17.86, "Ti": 3.32, "O": 45.02, "N": 13.45}, "method": "One small cell of this glass, which a learned potential quenched from the melt. r²SCAN in the DFT code relaxed the atoms without spin, in a cell whose volume the potential had set, and HSE06 was run on the result. A gap lies between a cell's highest filled and lowest empty levels at Γ, so tail and defect states count. The formation energy is from the elements' crystals and O₂ and N₂ molecules, with no correction. The quench is many orders of magnitude faster than any real melt's, and the glass has no hydrogen or pores, so a deposited film may be denser or lighter. This composition may crystallise, unmix or lose nitrogen when it is really melted.", "check_against_measurements": "None of these values has been checked against measurements.", "atoms_in_the_cell": {"Mg": 14, "N": 10, "O": 35, "Si": 16, "Ti": 2}, "shows_crystalline_order": false, "formation_energy_ev_per_atom": -2.472, "r2scan_gap_ev": 2.364, "hse06_gap_ev": 3.532, "relaxation": {"converged": true, "steps": 9, "energy_change_ev": -0.112, "largest_force_left_ev_per_angstrom": 0.046}, "structure_from_the_learned_potential": {"cubic_cell_side_angstrom": 9.795, "positions_angstrom": {"Mg": [[7.37, 8.426, 6.919], [5.878, 4.686, 7.262], [9.728, 5.482, 8.342], [7.013, 5.129, 0.152], [3.209, 5.322, 9.193], [3.381, 9.464, 0.964], [9.435, 0.983, 6.941], [2.702, 7.572, 3.941], [6.121, 2.926, 2.342], [6.346, 0.704, 9.522], [2.501, 3.102, 3.075], [2.797, 5.214, 5.897], [1.316, 2.484, 0.243], [8.14, 5.379, 6.142]], "N": [[2.594, 5.999, 2.505], [9.427, 6.262, 2.184], [7.602, 8.602, 2.358], [3.423, 8.924, 5.646], [2.731, 8.509, 9.068], [8.1, 1.096, 0.864], [9.795, 8.515, 0.399], [1.34, 6.036, 9.792], [2.179, 1.235, 4.12], [5.267, 1.342, 5.521]], "O": [[5.21, 6.699, 1.929], [7.827, 5.158, 8.209], [2.127, 1.26, 1.482], [5.385, 8.891, 7.252], [7.13, 6.171, 3.806], [0.893, 9.414, 6.094], [3.586, 6.265, 7.493], [1.62, 6.914, 5.399], [7.333, 7.052, 0.544], [5.223, 4.508, 9.263], [0.311, 1.217, 8.802], [2.31, 8.815, 2.548], [2.797, 1.511, 6.727], [1.1, 3.882, 1.703], [7.443, 4.36, 1.97], [2.987, 3.336, 9.385], [9.702, 0.342, 2.945], [7.259, 1.54, 3.366], [9.027, 4.562, 4.284], [4.48, 6.25, 4.32], [1.819, 3.951, 4.713], [0.626, 7.412, 7.801], [4.489, 4.055, 2.724], [6.324, 6.375, 6.268], [0.314, 4.692, 6.639], [5.346, 9.063, 0.775], [7.75, 0.435, 6.063], [5.245, 2.115, 0.787], [5.002, 2.039, 8.13], [8.782, 7.406, 5.933], [9.447, 2.351, 5.563], [5.932, 8.446, 4.714], [6.984, 3.602, 5.945], [4.18, 3.833, 6.461], [7.925, 9.523, 8.476]], "Si": [[1.211, 5.522, 1.655], [0.333, 3.782, 5.278], [2.307, 0.448, 5.556], [5.998, 6.804, 4.765], [4.285, 2.24, 6.605], [0.52, 7.752, 6.19], [5.057, 9.469, 5.689], [4.56, 2.989, 9.423], [8.278, 5.278, 3.024], [9.046, 0.221, 9.571], [1.266, 7.695, 9.322], [6.228, 7.934, 1.489], [4.186, 5.645, 2.74], [8.15, 0.485, 2.418], [1.542, 0.445, 2.804], [8.723, 7.632, 1.414]], "Ti": [[7.223, 1.933, 5.281], [3.649, 8.061, 7.518]]}}, "structure_relaxed_by_dft": {"cubic_cell_side_angstrom": 9.795, "positions_angstrom": {"Mg": [[7.387, 8.481, 6.974], [5.842, 4.658, 7.246], [9.755, 5.486, 8.322], [7.046, 5.104, 0.145], [3.215, 5.326, 9.214], [3.366, 9.44, 0.967], [9.551, 1.076, 6.879], [2.663, 7.521, 3.913], [6.175, 2.918, 2.332], [6.345, 0.701, 9.588], [2.518, 3.096, 3.052], [2.695, 5.18, 5.948], [1.292, 2.462, 0.244], [8.132, 5.384, 6.174]], "N": [[2.621, 5.979, 2.463], [9.456, 6.277, 2.189], [7.606, 8.635, 2.312], [3.417, 8.906, 5.631], [2.728, 8.529, 9.046], [8.132, 1.171, 0.898], [9.795, 8.543, 0.399], [1.335, 6.046, 9.784], [2.199, 1.242, 4.092], [5.263, 1.325, 5.549]], "O": [[5.233, 6.67, 1.887], [7.863, 5.16, 8.207], [2.118, 1.243, 1.469], [5.375, 8.86, 7.253], [7.124, 6.203, 3.788], [0.892, 9.418, 6.055], [3.538, 6.264, 7.501], [1.571, 6.893, 5.375], [7.362, 7.019, 0.564], [5.234, 4.488, 9.246], [0.264, 1.208, 8.774], [2.299, 8.798, 2.54], [2.769, 1.5, 6.71], [1.088, 3.888, 1.674], [7.483, 4.367, 1.977], [2.98, 3.344, 9.414], [9.716, 0.318, 2.957], [7.264, 1.54, 3.395], [8.999, 4.618, 4.319], [4.481, 6.283, 4.288], [1.815, 3.988, 4.642], [0.642, 7.428, 7.788], [4.533, 4.046, 2.722], [6.298, 6.326, 6.257], [0.373, 4.673, 6.632], [5.331, 9.04, 0.775], [7.806, 0.497, 6.184], [5.245, 2.12, 0.799], [4.971, 2.025, 8.139], [8.753, 7.424, 5.967], [9.451, 2.38, 5.476], [5.96, 8.451, 4.743], [6.99, 3.555, 6.011], [4.139, 3.821, 6.466], [7.824, 9.467, 8.606]], "Si": [[1.214, 5.52, 1.642], [0.345, 3.805, 5.243], [2.317, 0.437, 5.52], [5.991, 6.806, 4.767], [4.257, 2.224, 6.615], [0.504, 7.77, 6.18], [5.041, 9.448, 5.692], [4.551, 2.982, 9.429], [8.289, 5.309, 3.028], [9.0, 0.242, 9.58], [1.254, 7.714, 9.316], [6.249, 7.913, 1.464], [4.207, 5.631, 2.726], [8.173, 0.514, 2.436], [1.552, 0.432, 2.791], [8.742, 7.645, 1.421]], "Ti": [[7.222, 1.918, 5.311], [3.646, 8.054, 7.521]]}}, "run_times": ["a learned potential's quench at 7 K/ps in LAMMPS, 4 melts to a run, 4 runs (400 to 402 atoms): 3,833 to 3,956 s each on 4 vCPUs (AMD EPYC).", "a learned potential's quench of 6 small cells in LAMMPS (77 atoms): 234 s on 4 vCPUs (AMD EPYC).", "r²SCAN relaxation, 6 runs (77 to 82 atoms): 15 to 92 s each on 16 vCPUs (AMD EPYC, Intel Xeon).", "r²SCAN single point, 6 runs (77 to 82 atoms): 7 to 18 s each on 16 vCPUs (Intel Xeon).", "HSE06 single point, 6 runs (77 to 82 atoms): 21 to 30 s each on 16 vCPUs (Intel Xeon)."]}